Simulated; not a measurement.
{"title": "P (adatom) + Ge (top layer) → P (top layer) + Ge (adatom), on Si(001)-2×1, with its top layer of Ge", "sort": "incorporation of an adatom", "process": "epitaxy on Si from the vapour, or its doping, pretreatment or contamination", "equation": "P (adatom) + Ge (top layer) → P (top layer) + Ge (adatom)", "surface": "Si(001)-2×1, with its top layer of Ge: rows of dimers, eight to a cell. It is clean.", "series": [{"series": "incorporation of an adatom, as the dopant changes (crystal: Si; face: (001)-2×1; cover: none; top layers: with its top layer of Ge)", "what_changes": "the dopant", "here": "P"}, {"series": "incorporation of an adatom, as the top layers change (dopant: P; crystal: Si; face: (001)-2×1; cover: none)", "what_changes": "the top layers", "here": "with its top layer of Ge"}], "method": {"slab": "The slab has 7 atomic layers, and was built at the bulk's r²SCAN+rVV10 lattice constants. Its lowest two layers are held, as is the underside's ending of H. The top's reconstruction and cover were chosen, and weren't tested against others. For this record DFT relaxed all but the 64 held atoms of the slab's 145 (Ge₁₆Si₉₆PH₃₂), in a periodic cell of 15.37 by 15.37 Å at 90° (2.36 nm²) that is 22.5 Å high.", "dft": "Plane-wave PAW DFT in our DFT code, with a cutoff of 510 eV (around which the plane waves fade out), the single k-point (0.25, 0.25), Gaussian smearing of 0.02 eV and a dipole correction. Structures were converged on r²SCAN+rVV10's own forces, to 0.03 eV/Å unless a doubt says otherwise, by our optimiser, in which a learned potential only chooses the next point. Each energy is then a single point with a search for lower electronic states, magnetic ones included. The values in HSE06-D3(BJ), rev-vdW-DF2 and RPBE are such single points on r²SCAN+rVV10's structures, and not those methods' own minima or saddles. RPBE has no dispersion term, so can put a state that dispersion binds, as it does a large adsorbed molecule, far too high.", "search": "Where a state's sites or forms were searched, that was done with the potential PET-MAD (PET-MAD-S 1.6, learned from r²SCAN without spin), with D3(BJ) added. DFT relaxed the lowest few, and its lowest is given, passing over any that were seen to have split or swapped atoms. A lower form may exist.", "warnings": "The optimiser's points go through the program's interface for dynamics, which can warn of a trajectory's energy whenever the search jumps to an unrelated structure. A real change of electronic state at a given structure shows against its single point, and is then listed as a doubt."}, "known_errors": ["This sort of energy hasn't been checked against measurements.", "On our structures, mostly of non-metals, VASP's single points repeated 133 of r²SCAN+rVV10's barriers to 0.008 eV on average (1% of their mean size), and 159 reaction energies to 0.012 eV (1%). A finer k-mesh moved such values by under 0.01 eV on average (under 1%), and by 0.17 eV at most.", "Energies are electronic ones, extrapolated to no smearing, with no zero-point, thermal or entropy terms and no spin–orbit coupling. They hold for this slab and coverage, and the slab's size wasn't varied for this case."], "values": [{"quantity": "incorporation energy", "definition": "The change in energy as an adatom of P and one Ge atom of the top layer swap roles, which is negative where that is favoured. Each adatom is in the lowest place that was found near the site. No path between the two was calculated.", "eV": {"r²SCAN+rVV10": -0.56, "HSE06-D3(BJ)": -0.56, "rev-vdW-DF2": -0.57, "RPBE": -0.56}, "agreement": "The slab's 3 methods with dispersion agree on the sign, and span 0.01 eV, or 2% of r²SCAN+rVV10's value. RPBE, without dispersion, has the same sign as r²SCAN+rVV10."}], "states": {"about": "All of these are r²SCAN+rVV10's, unless a key names another method. An atom's number is its place in the cell, and a bonded neighbour is any atom within about 1.3 times the sum of the covalent radii, which at a saddle can be a mere contact. Bader's charges are left out where their basins were doubtful, and on a slab with covalent bonds between like atoms, where their signs can mislead. Löwdin's are on another scale, and are too positive by the electrons that their orbitals miss, as their mean shows. Atoms' moments are Hirshfeld's. A slab's gap and edges are those of the whole thin slab at its k-points, surface states and underside included, so they aren't the material's own. Those points omit Γ, so they can overstate even the slab's gap, and serve only to compare states. The dipole is the whole cell's, and is positive where its positive end is on top.", "each": [{"state": "P as an adatom", "formula": "Ge₁₆Si₉₆PH₃₂", "forms_relaxed_by_dft": 4, "bonded_neighbours_Å": {"P145": "Si27 2.26, Ge15 2.34, Ge11 2.37", "Ge11": "P145 2.37, Si23 2.46, Si27 2.54, Ge12 2.52"}, "loewdin_charges_e": {"P145": -0.04, "Ge11": 0.13, "mean of all atoms": 0.04}, "moments_muB": {"cell": 1.0, "Ge16": 0.51}, "gap_eV": {"r²SCAN+rVV10": 0.64, "HSE06-D3(BJ)": 0.99}, "band_edges_from_the_vacuum_eV": {"r²SCAN+rVV10": {"highest_filled": -5.13, "lowest_empty": -4.48}, "HSE06-D3(BJ)": {"highest_filled": -5.24, "lowest_empty": -4.24}}, "dipole_e_Å": -0.1, "positions_Å": "Ge11 8.70 7.78 14.93; Ge12 11.17 7.69 15.42; Ge15 8.61 11.42 14.98; Si23 7.79 5.76 13.87; Si27 7.69 9.63 13.51; P145 7.40 9.58 15.75"}, {"state": "P in the top layer, and the Ge atom that it displaced as an adatom nearby", "formula": "Ge₁₆Si₉₆PH₃₂", "forms_relaxed_by_dft": 8, "bonded_neighbours_Å": {"Ge145": "Ge12 2.49, Ge16 2.50, Si28 2.51", "P11": "Si23 2.27, Si27 2.28, Ge12 2.43"}, "loewdin_charges_e": {"Ge145": 0.05, "P11": -0.14, "mean of all atoms": 0.04}, "moments_muB": {"cell": 1.0, "Ge15": 0.53}, "gap_eV": {"r²SCAN+rVV10": 0.66, "HSE06-D3(BJ)": 1.01}, "band_edges_from_the_vacuum_eV": {"r²SCAN+rVV10": {"highest_filled": -5.11, "lowest_empty": -4.45}, "HSE06-D3(BJ)": {"highest_filled": -5.21, "lowest_empty": -4.2}}, "dipole_e_Å": -0.08, "positions_Å": "P11 8.22 7.71 15.07; Ge12 10.64 7.74 15.03; Ge16 10.74 11.42 15.14; Si23 7.79 5.92 13.73; Si27 7.76 9.50 13.73; Si28 11.49 9.61 13.58; Ge145 12.10 9.51 16.01"}]}, "run_times": ["relaxations with the learned potential PET-MAD and D3(BJ), 2 runs (145 atoms): 276 to 406 s each on 8 vCPUs (AMD EPYC).", "r²SCAN+rVV10 relaxation in our DFT code, with the learned potential PET-MAD choosing the steps, 12 runs (145 atoms): 203 to 560 s each on 16 vCPUs (AMD EPYC).", "r²SCAN+rVV10 single point in our DFT code, with a search for lower electronic states, 12 runs (145 atoms): 115 to 197 s each on 16 vCPUs (AMD EPYC).", "rev-vdW-DF2 single point in our DFT code, with a search for lower electronic states, 2 runs (145 atoms): 88 to 95 s each on 16 vCPUs (AMD EPYC).", "RPBE single point in our DFT code, with a search for lower electronic states, 2 runs (145 atoms): 74 to 91 s each on 16 vCPUs (AMD EPYC).", "HSE06-D3(BJ) single point in our DFT code, with a search for lower electronic states, 2 runs (145 atoms): 21 to 24 s each on one H200."]}